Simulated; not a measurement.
{"material": "Pm-3m YPd₃(100) on C2/m Al₂O₃(100)", "family": "metals on semiconductors and insulators", "design": {"substrate": "Al2O3 C2/m", "film": "YPd3", "fit": 1}, "method": "One abrupt interface between two stoichiometric slabs in vacuum, at 0 K, with the film strained to the substrate. Indices are on the axes of each space group's standard setting. Each crystal was relaxed beforehand in r²SCAN+rVV10 in VASP. The learned potential PET-MAD ranked its faces and endings, and with D3 chose the arrangement, and but for magnetic metals and some other magnets set the film's thinning and inner displacements and each slab's far face, which DFT holds as they are. r²SCAN+rVV10 in our DFT code (PAW, 480 eV, dipole correction) relaxed up to 6 Å on each side of the interface, and the same atoms of each slab alone, for up to three pairs of endings. The values are those of the pair with the highest work of separation less the cost of its two cuts, which is the potential's less what the bare slabs gain in DFT. Band edges are those of the unstrained bulk crystals in HSE06, plus any spin–orbit shift from r²SCAN in VASP, lined up by the atoms' potentials in each slab's middle, and followed to the interface along any field there.", "check_against_measurements": {"summary": "The barriers were compared with published measurements on 249 pairs, whatever face was measured and with a pair's two barriers related by its measured gap, and were 0.45 eV off for electrons and 0.53 for holes (root mean square), with the largest misses on wide gaps. Their differences between two substrates under one metal beat predicting none, though for electrons only narrowly without the gaps of over 5 eV, but those between two metals on one substrate didn't: they were 0.44 eV off against 0.38, though 70% of those measured at 0.2 eV or more had the right sign. The works were compared with those of 62 pairs, mostly from liquid drops on ceramics or glass and then raised by 28% (the median by which the solid metals' calculated surface energies exceed their liquids' measured surface tensions), and were 0.76 J/m² too high on average, most of all on nitrides, SiC and diamond, and their differences were worse than predicting none (1.04 against 0.54 J/m²). The dipole is unchecked. Where two metals' barriers were calculated to differ by 0.65 eV or more, the measured difference was typically a third of that, so a ranking of metals is the calculation's, and may not hold in real contacts. The 25 electron barriers that were calculated at 0.6 eV or less, with 1.5 eV or more for holes, were 0.5 eV too low on average. About a fifth of the library was added after this comparison: most of its magnets, ordered alloys and semimetals, every crystal of over 24 atoms, and those with Pr, Nd or a noble gas. Eleven electron barriers with those metals, seven of them Cr's, were then 0.77 eV off, or 0.43 without Cr on BN, which was 2.2 eV too low. Three more were stopped unfinished.", "properties": {"electron barrier": {"bar": "missed, with an error in a change of substrate of 0.63 eV, against a bar of 0.40 and 1.31 for predicting no change", "least_change_taken_as_resolved": "0.65 eV"}, "hole barrier": {"bar": "missed, with an error in a change of substrate of 0.80 eV, against a bar of 0.40 and 1.71 for predicting no change", "least_change_taken_as_resolved": "0.8 eV"}}, "failed": {"a barrier's change between two metals on one substrate": "an error of 0.44 eV, against a bar of 0.40 and 0.38 for predicting no change", "work of separation": "an error in a change of 1.04 J/m², against a bar of 0.45 and 0.54 for predicting no change"}}, "known_limit": "Against measurements of liquid metals on crystals with a gap, this method's works of separation did worse than predicting no change. They are those of ideal, clean faces, and can be many times the measured ones, above all on diamond, SiC and nitrides. Our DFT code often warns that a k-mesh, which is shifted off Γ, lacks the crystal's symmetry. For 107 bulk crystals with that warning, the HSE06 gaps were within 0.1 eV of VASP's. Its effect on the slabs is untested.", "warnings": ["Nothing tests how far the two crystals would react in time, or whether this interface could be grown. Other faces, endings or oxygen contents can give very different values."], "substrate": {"formula": "Al2O3", "space_group": "C2/m", "lattice_lengths_A": [11.754, 2.903, 5.61], "face": "(100)", "cells_in_the_ending": 1, "outer_planes_before_relaxing": "AlO₂, Al at 0.9 Å, O₂ at 2.0 Å", "on_the_relaxed_bare_face": "each element's outermost atom lies at a depth of 0.0 Å for O and 0.3 Å for Al", "hse06_gap_eV": 6.64, "r2scan_rvv10_gap_without_spin_orbit_coupling_eV": 5.57, "spin_orbit_coupling_included": false, "bare_ionisation_energy_eV": 7.94, "bare_electron_affinity_eV": 1.3}, "film": {"formula": "YPd3", "space_group": "Pm-3m", "lattice_lengths_A": [4.083, 4.083, 4.083], "face": "(100)", "cells_in_the_ending": 1, "outer_planes_before_relaxing": "Pd₂, YPd at 2.0 Å", "on_the_relaxed_bare_face": "each element's outermost atom lies at a depth of 0.0 Å for Pd and 2.0 Å for Y", "note": "The lattice lengths are the unstrained crystal's, and the bare levels the strained film's.", "bare_work_function_eV": 4.87}, "fit": "2 cells of YPd₃(100) on 2 of Al₂O₃(100), with [01-1] along [001], in 32.6 Å² and 104 atoms; the film is strained by +0.5% and −2.9% in the plane and +1.2% along its normal", "values": {"electron_barrier_eV": 2.52, "hole_barrier_eV": 4.12, "work_of_separation_J_per_m2": 0.97, "shortest_distance_across_A": 2.41, "interface_dipole_eV": 1.05}, "standard_errors": {}, "definitions": {"electron_barrier_eV": "The substrate's conduction edge less the Fermi level.", "hole_barrier_eV": "The Fermi level less the substrate's valence edge.", "work_of_separation_J_per_m2": "The energy to part the interface into two relaxed slabs, with the film still strained.", "shortest_distance_across_A": "The shortest distance between an atom of the substrate and one of the film.", "interface_dipole_eV": "How far joining raises the film's levels against the substrate's, from where a common vacuum level puts them."}, "search": ["the learned potential PET-MAD, with D3's dispersion, relaxed 32 placings of 2 pairs of endings, and has a work of separation of 1.03 J/m² for this one", "Al₂O₃ ends, before relaxing and in one cell of its face, in AlO₂, Al at 0.9 Å, O₂ at 2.0 Å", "YPd₃ ends, before relaxing and in one cell of its face, in Pd₂, YPd at 2.0 Å"], "other_endings": ["in the same DFT with YPd₃ ending in YPd, Pd₂ at 2.0 Å, which ranks 0.05 J/m² behind: electron barrier 1.36 eV, hole barrier 5.28 eV, dipole +1.06 eV and work of separation 0.92 J/m², with a bare work function of 3.72 eV for YPd₃ and Y–O nearest across (its joined cell's furthest atom, of O, moved 0.18 Å)"], "bonding": "shortest distance across 2.41 Å (Pd–O, the film's atom first); contacts within 1.17 times their covalent radii and 0.7 Å of both atoms' shortest: Pd–Al 6.1 per nm² at 2.87 Å", "structure": {"cell_A": [[0.0, 5.61, 0.0], [-5.806, 0.0, 0.0], [0.0, 0.0, 48.0]], "symbols": "O O Al Al O O Al Al O O O O Al Al O O Al Al O O O O Al Al O O Al Al O O O O Al Al O O Al Al O O O O Al Al O O Al Al O O O O Al Al O O Al Al O O O O Al Al O O Al Al O O O O Al Al O O Al Al O O Y Pd Pd Pd Y Pd Pd Pd Y Pd Pd Pd Y Pd Pd Pd Y Pd Pd Pd Y Pd Pd Pd", "substrate_atoms": 80, "positions_from_the_learned_potential_A": [[-1.45, 1.14, 7.14], [-1.45, 4.31, 7.16], [-2.9, 5.53, 7.4], [-1.45, 2.72, 7.98], [-2.9, 2.7, 8.99], [-2.9, 5.56, 9.22], [-1.45, 5.52, 10.18], [-2.9, 2.8, 10.87], [-1.45, 3.97, 10.97], [-1.45, 1.45, 11.07], [-2.9, 2.64, 12.82], [-0.0, 0.11, 12.95], [-1.45, 1.28, 12.99], [-2.9, 4.16, 13.76], [-1.45, 4.11, 14.74], [-1.45, 1.41, 14.85], [-2.9, 1.36, 15.83], [-1.45, 4.23, 16.6], [-2.9, 5.41, 16.64], [-0.0, 2.88, 16.77], [-1.45, 4.06, 18.52], [-1.45, 1.53, 18.65], [-2.9, 2.71, 18.69], [-1.45, 5.59, 19.46], [-2.9, 5.54, 20.44], [-2.9, 2.83, 20.55], [-1.45, 2.78, 21.53], [-2.9, 0.05, 22.3], [-1.45, 1.23, 22.34], [-1.45, 4.31, 22.47], [-2.91, 5.48, 24.24], [-5.8, 2.97, 24.35], [-1.45, 4.14, 24.38], [-2.91, 1.41, 25.13], [-1.45, 1.37, 26.1], [-1.45, 4.24, 26.28], [-0.0, 4.21, 27.26], [-1.45, 1.4, 27.92], [-0.01, 2.65, 28.11], [-0.01, 0.17, 28.11], [-4.35, 1.14, 7.14], [-4.35, 4.31, 7.16], [-5.81, 5.53, 7.4], [-4.35, 2.72, 7.98], [-5.81, 2.7, 8.99], [-5.8, 5.56, 9.22], [-4.35, 5.52, 10.18], [-5.8, 2.8, 10.87], [-4.35, 3.97, 10.97], [-4.35, 1.45, 11.07], [-5.81, 2.64, 12.82], [-2.9, 0.11, 12.95], [-4.35, 1.28, 12.99], [0.0, 4.16, 13.76], [-4.35, 4.11, 14.74], [-4.35, 1.41, 14.85], [0.0, 1.36, 15.83], [-4.35, 4.23, 16.6], [0.0, 5.41, 16.64], [-2.9, 2.88, 16.77], [-4.35, 4.06, 18.52], [-4.35, 1.53, 18.65], [0.0, 2.71, 18.69], [-4.35, 5.59, 19.46], [0.0, 5.54, 20.44], [0.0, 2.83, 20.55], [-4.35, 2.78, 21.53], [0.0, 0.05, 22.3], [-4.35, 1.23, 22.34], [-4.35, 4.31, 22.47], [-5.8, 5.48, 24.23], [-2.9, 2.97, 24.35], [-4.35, 4.14, 24.39], [-5.79, 1.41, 25.13], [-4.35, 1.38, 26.14], [-4.35, 4.24, 26.29], [-2.9, 4.21, 27.26], [-4.35, 1.4, 28.0], [-2.89, 2.63, 28.09], [-2.89, 0.16, 28.13], [-1.45, 1.42, 40.86], [-4.35, 1.42, 40.6], [-0.0, 2.82, 38.73], [-0.0, 0.01, 38.73], [-1.45, 1.41, 36.63], [-4.36, 1.42, 36.64], [-0.01, 2.82, 34.6], [-5.8, 0.02, 34.6], [-1.46, 1.41, 32.39], [-4.36, 1.42, 32.69], [-0.41, 3.19, 30.43], [-5.42, 0.39, 30.44], [-4.35, 4.22, 40.86], [-1.45, 4.22, 40.6], [-2.9, 0.01, 38.73], [-2.9, 2.82, 38.73], [-4.36, 4.22, 36.63], [-1.45, 4.22, 36.64], [-2.9, 0.01, 34.6], [-2.91, 2.81, 34.6], [-4.35, 4.22, 32.39], [-1.45, 4.22, 32.68], [-2.5, 5.23, 30.43], [-3.3, 2.43, 30.43]], "relaxed_positions_A": [[-1.45, 1.14, 7.14], [-1.45, 4.31, 7.16], [-2.9, 5.53, 7.4], [-1.45, 2.72, 7.98], [-2.9, 2.7, 8.99], [-2.9, 5.56, 9.22], [-1.45, 5.52, 10.18], [-2.9, 2.8, 10.87], [-1.45, 3.97, 10.97], [-1.45, 1.45, 11.07], [-2.9, 2.64, 12.82], [0.0, 0.11, 12.95], [-1.45, 1.28, 12.99], [-2.9, 4.16, 13.76], [-1.45, 4.11, 14.74], [-1.45, 1.41, 14.85], [-2.9, 1.36, 15.83], [-1.45, 4.23, 16.6], [-2.9, 5.41, 16.64], [0.0, 2.88, 16.77], [-1.45, 4.06, 18.52], [-1.45, 1.53, 18.65], [-2.9, 2.71, 18.69], [-1.45, 5.59, 19.46], [-2.9, 5.54, 20.44], [-2.9, 2.83, 20.55], [-1.45, 2.78, 21.53], [-2.9, 0.05, 22.3], [-1.45, 1.23, 22.34], [-1.45, 4.31, 22.47], [-2.91, 5.48, 24.23], [-5.8, 2.96, 24.34], [-1.45, 4.13, 24.4], [-2.91, 1.41, 25.14], [-1.45, 1.38, 26.11], [-1.45, 4.24, 26.27], [-0.0, 4.21, 27.27], [-1.45, 1.4, 27.93], [-0.02, 2.64, 28.1], [-0.01, 0.17, 28.11], [-4.35, 1.14, 7.14], [-4.35, 4.31, 7.16], [-5.81, 5.53, 7.4], [-4.35, 2.72, 7.98], [-5.81, 2.7, 8.99], [-5.8, 5.56, 9.22], [-4.35, 5.52, 10.18], [-5.8, 2.8, 10.87], [-4.35, 3.97, 10.97], [-4.35, 1.45, 11.07], [-5.81, 2.64, 12.82], [-2.9, 0.11, 12.95], [-4.35, 1.28, 12.99], [0.0, 4.16, 13.76], [-4.35, 4.11, 14.74], [-4.35, 1.41, 14.85], [0.0, 1.36, 15.83], [-4.35, 4.23, 16.6], [0.0, 5.41, 16.64], [-2.9, 2.88, 16.77], [-4.35, 4.06, 18.52], [-4.35, 1.53, 18.65], [0.0, 2.71, 18.69], [-4.35, 5.59, 19.46], [0.0, 5.54, 20.44], [0.0, 2.83, 20.55], [-4.35, 2.78, 21.53], [0.0, 0.05, 22.3], [-4.35, 1.23, 22.34], [-4.35, 4.31, 22.47], [-5.8, 5.48, 24.23], [-2.91, 2.96, 24.34], [-4.35, 4.14, 24.4], [-5.8, 1.41, 25.14], [-4.35, 1.38, 26.13], [-4.35, 4.24, 26.28], [-2.9, 4.21, 27.27], [-4.35, 1.4, 28.0], [-2.89, 2.64, 28.08], [-2.89, 0.17, 28.12], [-1.45, 1.41, 40.92], [-4.35, 1.41, 40.66], [-0.0, 2.81, 38.78], [-0.0, 0.01, 38.78], [-1.45, 1.41, 36.69], [-4.36, 1.41, 36.7], [-0.01, 2.82, 34.65], [-5.8, 0.01, 34.65], [-1.45, 1.41, 32.48], [-4.36, 1.41, 32.73], [-0.4, 3.19, 30.48], [-5.4, 0.38, 30.47], [-4.35, 4.22, 40.92], [-1.45, 4.22, 40.66], [-2.9, 0.01, 38.78], [-2.9, 2.81, 38.78], [-4.35, 4.21, 36.69], [-1.45, 4.22, 36.7], [-2.9, 0.0, 34.65], [-2.91, 2.81, 34.65], [-4.35, 4.21, 32.49], [-1.45, 4.22, 32.73], [-2.51, 5.23, 30.48], [-3.31, 2.43, 30.47]], "largest_force_eV_per_A": 0.053}, "run_times": ["structure search with the learned potential PET-MAD and D3 (104 atoms): 219 s on 16 vCPUs (AMD EPYC).", "r²SCAN+rVV10 potentials and edges of a bulk crystal in our DFT code (10 atoms): 5 s on 16 vCPUs (Intel Xeon).", "HSE06 band edges of a bulk crystal in our DFT code (10 atoms): 27 s on 16 vCPUs (Intel Xeon).", "r²SCAN+rVV10 relaxation of a slab in our DFT code, 5 runs (24 to 104 atoms): 33 to 530 s each on 16 vCPUs (AMD EPYC, Intel Xeon).", "r²SCAN+rVV10 single point of a slab in our DFT code, 5 runs (24 to 104 atoms): 22 to 209 s each on 16 vCPUs (AMD EPYC, Intel Xeon)."]}